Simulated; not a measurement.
{"property": "segregation of a dopant, solute or vacancy to a planar fault", "host": "Ge", "host_structure": "diamond-cubic", "fault": "extrinsic stacking fault on (1 1 1)", "guest": "interstitial Pd, neutral", "series": ["Interstitials at the extrinsic stacking fault on (1 1 1) in diamond-cubic Ge"], "definition": "A segregation energy is that of the cell with the guest at a site, less that with it at the reference, 10.0 Å from the fault's middle. A negative one means that the fault binds the guest. The record is for this charge alone, which needn't be the stable one.", "method": "r²SCAN in VASP 6.6.1, with plane waves and PAW, in a fixed periodic cell of 168 sites, in which the faults lie 23 Å apart and the guest 13.9 Å from its images. The learned potential PET-MAD, which knows no charge, relaxed 16 starts, in the empty spheres and bonds near the fault and far from it. r²SCAN relaxed every atom from 10 starts, among them the potential's lowest forms, shaken and without symmetry. It took the PAW files Ge and Pd, and our own optimiser moved the atoms. Any Bader charges are critic2's, on VASP's grid, and any moments are within the PAW spheres. The plane waves had a cutoff of 350 eV, with Gaussian smearing of 0.01 eV, and energies are taken to zero width. The k-mesh was 2×2×1, shifted off Γ. Each final structure was run with and without spin, unless it had closed shells and a gap of over 0.4 eV, and the lower state kept. HSE06 and PBEsol repeated the main sites as single points on r²SCAN's structures, at 350 and 350 eV. The structures were scaled by 1.004 for PBEsol, which brings the pure host to that functional's own volume. HSE06 began from r²SCAN's spin, at the one k-point (¼, ¼, ¼) and with a coarser grid for the orbitals, and its energies add r²SCAN's change from those to its own mesh and grid. There is no spin–orbit coupling, and no vibration or temperature. Neighbours are listed out to 3.00 Å, or to 1.22 times the nearest one's distance if that is more. The clean fault's and the perfect crystal's values are from smaller cells, with their own meshes and cutoffs.", "known_errors": "No segregation energy has been checked against a measurement. Wider or longer cells moved ten guests' energies by 0.003 eV (3%) on average, and at most by 0.019. A search with about three times the starts, and harder shakes, changed one of 32 cases drawn at random by over 0.01 eV: an interstitial H, by 0.08. None of those guests had a lone pair. Any checks and tests that are quoted were made in another program, our DFT code, on like cells. On 33 cases in semiconductors, the two programs' segregation energies differed on average by 0.005 eV (2%) in r²SCAN and 0.004 (2%) in HSE06, and at most by 0.04 of 1.5 eV.", "segregation_energy_on_the_lowest_site_found_in_or_beside_the_fault_eV": {"r2SCAN": -0.106, "HSE06": -0.087, "PBEsol": -0.072}, "agreement": "The methods agree on the sign. They span 0.034, or 38% of their mean size.", "sites": [{"height_ang": -0.12, "segregation_energy_eV": {"r2SCAN": -0.01}, "r2SCAN": {"neighbours_ang": "2 Ge at 2.470, 1 Ge at 2.478, 1 Ge at 2.532, 1 Ge at 2.538, 1 Ge at 2.544", "bader_charge_e": -0.3, "gap_on_a_mesh_that_misses_the_band_edges_eV": 0.75}}, {"height_ang": -1.83, "segregation_energy_eV": {"r2SCAN": -0.105, "HSE06": -0.086, "PBEsol": -0.071}, "r2SCAN": {"neighbours_ang": "2 Ge at 2.472, 1 Ge at 2.477, 3 Ge at 2.508", "bader_charge_e": -0.4, "gap_on_a_mesh_that_misses_the_band_edges_eV": 0.71}}, {"height_ang": -4.71, "segregation_energy_eV": {"r2SCAN": -0.106, "HSE06": -0.087, "PBEsol": -0.072}, "r2SCAN": {"neighbours_ang": "3 Ge at 2.471, 3 Ge at 2.515", "bader_charge_e": -0.4, "gap_on_a_mesh_that_misses_the_band_edges_eV": 0.72}}, {"height_ang": -8.62, "segregation_energy_eV": {"r2SCAN": 0.018}, "r2SCAN": {"neighbours_ang": "3 Ge at 2.471, 3 Ge at 2.542", "bader_charge_e": -0.3, "gap_on_a_mesh_that_misses_the_band_edges_eV": 0.79}}, {"height_ang": -9.9, "segregation_energy_eV": {"r2SCAN": 0.009}, "r2SCAN": {"neighbours_ang": "3 Ge at 2.480, 3 Ge at 2.503", "bader_charge_e": -0.4, "gap_on_a_mesh_that_misses_the_band_edges_eV": 0.82}}, {"height_ang": 9.98, "role": "the reference", "stands_at_eV": 0.0, "r2SCAN": {"neighbours_ang": "3 Ge at 2.473, 3 Ge at 2.539", "bader_charge_e": -0.3, "gap_on_a_mesh_that_misses_the_band_edges_eV": 0.85}}, {"height_ang": -10.31, "segregation_energy_eV": {"r2SCAN": 0.085}, "r2SCAN": {"neighbours_ang": "1 Ge at 2.516, 1 Ge at 2.556, 2 Ge at 2.578, 1 Ge at 2.794, 1 Ge at 2.824, 1 Ge at 2.833, 1 Ge at 2.898, 1 Ge at 2.906, 1 Ge at 2.940", "bader_charge_e": -0.2, "gap_on_a_mesh_that_misses_the_band_edges_eV": 0.86}}, {"height_ang": 11.43, "segregation_energy_eV": {"r2SCAN": 0.015}, "r2SCAN": {"neighbours_ang": "2 Ge at 2.480, 1 Ge at 2.486, 2 Ge at 2.494, 1 Ge at 2.498", "bader_charge_e": -0.4, "gap_on_a_mesh_that_misses_the_band_edges_eV": 0.79}}], "relaxation_volume_at_the_reference_from_the_cell's_pressure_r2SCAN_ang3": 14.9, "clean_fault_r2SCAN": {"energy_mJ_per_m2": 71.8, "expansion_along_the_normal_ang": 0.043, "volume_for_each_site_ang3": 22.95}, "perfect_crystal_r2SCAN": {"space_group": "Fd-3m (227)", "unstrained_cell_to_which_the_indices_refer": {"a_ang": 5.68, "b_ang": 5.68, "c_ang": 5.68, "alpha": 90.0, "beta": 90.0, "gamma": 90.0}, "bulk_modulus_at_fixed_shape_and_sites_GPa": 73, "unstrained_gap_on_its_own_denser_mesh_eV": 0.37}, "structures_r2SCAN": {"about": "The atoms are those nearest the guest, in Å from it, with z along the fault's normal.", "cell_ang": [[12.049, -6.957, 0.0], [0.0, 13.913, 0.0], [0.0, 0.0, 22.998]], "at_a_height_of_-4.71_ang": ["Pd 0.000 0.000 0.000", "Ge 2.131 1.230 0.198", "Ge 0.002 -2.465 0.196", "Ge -2.133 1.233 0.196", "Ge -2.098 -1.212 -0.668", "Ge 2.098 -1.217 -0.667", "Ge -0.004 2.425 -0.667", "Ge -2.037 1.176 2.666", "Ge 0.000 -2.353 2.666", "Ge 2.037 1.176 2.668", "Ge 0.000 -0.001 -3.890", "Ge 2.026 -1.171 -3.114", "Ge -0.001 2.340 -3.114", "Ge -2.026 -1.171 -3.115", "Ge -0.001 2.309 3.471", "Ge -2.001 -1.156 3.470", "Ge 1.999 -1.156 3.471"], "at_the_reference": ["Pd 0.000 0.000 0.000", "Ge 1.393 -1.668 1.178", "Ge -0.749 2.040 1.180", "Ge -0.755 -0.436 -2.315", "Ge 1.349 0.779 2.004", "Ge 1.344 -1.634 -1.404", "Ge -0.743 1.981 -1.404", "Ge -2.654 -1.532 1.084", "Ge -0.677 -2.753 1.947", "Ge -2.724 0.790 1.947", "Ge -2.730 -1.576 -1.394", "Ge 1.295 3.085 -2.183", "Ge 3.317 -0.420 -2.185", "Ge 3.323 1.919 1.118", "Ge 3.282 1.895 -1.345"]}, "run_times": ["r²SCAN relaxation of the perfect crystal, in VASP (2 atoms): 169 s on 16 vCPUs (AMD EPYC).", "r²SCAN relaxation of a fault, with single points of it and of the perfect crystal, in VASP (14 atoms): 325 s on 32 vCPUs (AMD EPYC).", "a search of a guest's sites and forms on the learned potential PET-MAD (168 atoms): 144 s on 16 vCPUs (AMD EPYC).", "r²SCAN runs of the wide cell without a guest, in VASP, 2 runs (168 atoms): 240 to 1,621 s each on 32 vCPUs (AMD EPYC).", "r²SCAN relaxation and single point of a guest at one site, in VASP, 10 runs (169 atoms): 1,704 to 3,325 s each on 32 vCPUs (AMD EPYC).", "HSE06 single points on r²SCAN's structures, in VASP, 3 runs (169 atoms): 1,665 to 2,625 s each on 32 vCPUs (AMD EPYC).", "PBEsol search for the perfect crystal's volume, in VASP (2 atoms): 15 s on 16 vCPUs (AMD EPYC).", "PBEsol single points on r²SCAN's structures, in VASP, 3 runs (169 atoms): 225 to 293 s each on 32 vCPUs (AMD EPYC)."]}